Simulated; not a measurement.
{"material": "I4/mmm TaNi₂(110) on Fm-3m RaF₂(111)", "family": "metals on semiconductors and insulators", "design": {"substrate": "RaF2", "film": "TaNi2", "fit": 1}, "method": "One abrupt interface between two stoichiometric slabs in vacuum, at 0 K, with the film strained to the substrate. Indices are on the axes of each space group's standard setting. Each crystal was relaxed beforehand in r²SCAN+rVV10 in VASP. The learned potential PET-MAD ranked its faces and endings, and with D3 chose the arrangement, and but for magnetic metals and some other magnets set the film's thinning and inner displacements and each slab's far face, which DFT holds as they are. r²SCAN+rVV10 in our DFT code (PAW, 480 eV, dipole correction) relaxed up to 6 Å on each side of the interface, and the same atoms of each slab alone, for up to three pairs of endings. The values are those of the pair with the highest work of separation less the cost of its two cuts, which is the potential's less what the bare slabs gain in DFT. Band edges are those of the unstrained bulk crystals in HSE06, plus any spin–orbit shift from r²SCAN in VASP, lined up by the atoms' potentials in each slab's middle, and followed to the interface along any field there.", "check_against_measurements": {"summary": "The barriers were compared with published measurements on 249 pairs, whatever face was measured and with a pair's two barriers related by its measured gap, and were 0.45 eV off for electrons and 0.53 for holes (root mean square), with the largest misses on wide gaps. Their differences between two substrates under one metal beat predicting none, though for electrons only narrowly without the gaps of over 5 eV, but those between two metals on one substrate didn't: they were 0.44 eV off against 0.38, though 70% of those measured at 0.2 eV or more had the right sign. The works were compared with those of 62 pairs, mostly from liquid drops on ceramics or glass and then raised by 28% (the median by which the solid metals' calculated surface energies exceed their liquids' measured surface tensions), and were 0.76 J/m² too high on average, most of all on nitrides, SiC and diamond, and their differences were worse than predicting none (1.04 against 0.54 J/m²). The dipole is unchecked. Where two metals' barriers were calculated to differ by 0.65 eV or more, the measured difference was typically a third of that, so a ranking of metals is the calculation's, and may not hold in real contacts. The 25 electron barriers that were calculated at 0.6 eV or less, with 1.5 eV or more for holes, were 0.5 eV too low on average. About a fifth of the library was added after this comparison: most of its magnets, ordered alloys and semimetals, every crystal of over 24 atoms, and those with Pr, Nd or a noble gas. Eleven electron barriers with those metals, seven of them Cr's, were then 0.77 eV off, or 0.43 without Cr on BN, which was 2.2 eV too low. Three more were stopped unfinished.", "properties": {"electron barrier": {"bar": "missed, with an error in a change of substrate of 0.63 eV, against a bar of 0.40 and 1.31 for predicting no change", "least_change_taken_as_resolved": "0.65 eV"}, "hole barrier": {"bar": "missed, with an error in a change of substrate of 0.80 eV, against a bar of 0.40 and 1.71 for predicting no change", "least_change_taken_as_resolved": "0.8 eV"}}, "failed": {"a barrier's change between two metals on one substrate": "an error of 0.44 eV, against a bar of 0.40 and 0.38 for predicting no change", "work of separation": "an error in a change of 1.04 J/m², against a bar of 0.45 and 0.54 for predicting no change"}}, "known_limit": "Against measurements of liquid metals on crystals with a gap, this method's works of separation did worse than predicting no change. They are those of ideal, clean faces, and can be many times the measured ones, above all on diamond, SiC and nitrides.", "warnings": ["Nothing tests how far the two crystals would react in time, or whether this interface could be grown. Other faces, endings or oxygen contents can give very different values."], "substrate": {"formula": "RaF2", "space_group": "Fm-3m", "lattice_lengths_A": [6.355, 6.355, 6.355], "face": "(111)", "cells_in_the_ending": 1, "outer_planes_before_relaxing": "F, Ra at 0.9 Å, F at 1.8 Å", "on_the_relaxed_bare_face": "each element's outermost atom lies at a depth of 0.0 Å for F and 0.8 Å for Ra", "hse06_gap_eV": 7.8, "r2scan_rvv10_gap_without_spin_orbit_coupling_eV": 6.5, "spin_orbit_coupling_included": true, "bare_ionisation_energy_eV": 8.53, "bare_electron_affinity_eV": 0.72}, "film": {"formula": "TaNi2", "space_group": "I4/mmm", "lattice_lengths_A": [3.135, 3.135, 7.807], "face": "(110)", "cells_in_the_ending": 1, "outer_planes_before_relaxing": "TaNi₂, TaNi₂ at 2.2 Å", "on_the_relaxed_bare_face": "each element's outermost atom lies at a depth of 0.0 Å for Ta and 0.1 Å for Ni", "note": "The lattice lengths are the unstrained crystal's, and the bare levels the strained film's.", "bare_work_function_eV": 4.88}, "fit": "1 cell of TaNi₂(110) on 1 of RaF₂(111), with [1-11] along [10-1], in 17.5 Å² and 33 atoms; the film is strained by +1.4% and −0.3% in the plane and +0.0% along its normal", "values": {"electron_barrier_eV": 1.64, "hole_barrier_eV": 6.16, "work_of_separation_J_per_m2": 1.56, "shortest_distance_across_A": 2.11, "interface_dipole_eV": 2.52}, "standard_errors": {}, "definitions": {"electron_barrier_eV": "The substrate's conduction edge less the Fermi level.", "hole_barrier_eV": "The Fermi level less the substrate's valence edge.", "work_of_separation_J_per_m2": "The energy to part the interface into two relaxed slabs, with the film still strained.", "shortest_distance_across_A": "The shortest distance between an atom of the substrate and one of the film.", "interface_dipole_eV": "How far joining raises the film's levels against the substrate's, from where a common vacuum level puts them."}, "search": ["the learned potential PET-MAD, with D3's dispersion, relaxed 32 placings, and has a work of separation of 1.87 J/m² for this one", "RaF₂ ends, before relaxing and in one cell of its face, in F, Ra at 0.9 Å, F at 1.8 Å", "TaNi₂ ends, before relaxing and in one cell of its face, in TaNi₂, TaNi₂ at 2.2 Å"], "other_endings": [], "bonding": "shortest distance across 2.11 Å (Ta–F, the film's atom first); contacts within 1.17 times their covalent radii and 0.7 Å of both atoms' shortest: Ta–F 5.7 per nm² at 2.11 Å, Ni–Ra 5.7 per nm² at 3.30 Å", "structure": {"cell_A": [[4.494, 0.0, 0.0], [-2.247, 3.892, 0.0], [0.0, 0.0, 43.2]], "symbols": "F Ra F F Ra F F Ra F F Ra F F Ra F Ta Ni Ni Ta Ni Ni Ta Ni Ni Ta Ni Ni Ta Ni Ni Ta Ni Ni", "substrate_atoms": 15, "positions_from_the_learned_potential_A": [[2.24, 1.29, 6.7], [-0.01, 2.59, 7.46], [2.24, 3.89, 8.48], [0.0, 2.6, 10.23], [0.0, 0.0, 11.24], [2.25, 1.3, 12.16], [0.0, 0.0, 13.99], [2.25, 1.3, 14.91], [0.0, 2.59, 15.83], [2.25, 1.3, 17.66], [-0.0, 2.59, 18.68], [2.24, 3.89, 19.48], [-0.0, 2.61, 21.36], [4.49, 0.01, 22.47], [2.23, 1.31, 23.32], [-1.1, 3.29, 36.5], [1.17, 1.98, 36.45], [3.38, 0.71, 36.45], [2.27, 1.34, 34.33], [0.04, 0.03, 34.34], [0.0, 2.65, 34.34], [-1.1, 3.29, 32.12], [1.15, 1.98, 32.12], [3.39, 0.71, 32.12], [2.23, 1.29, 29.92], [2.22, 3.84, 29.92], [-0.03, 2.54, 29.92], [-1.08, 3.3, 27.72], [1.19, 2.04, 27.68], [3.4, 0.76, 27.73], [2.24, 1.31, 25.48], [4.48, 0.0, 25.66], [-0.03, 2.61, 25.54]], "relaxed_positions_A": [[2.24, 1.29, 6.7], [-0.01, 2.59, 7.46], [2.24, 3.89, 8.48], [0.0, 2.6, 10.23], [0.0, 0.0, 11.24], [2.25, 1.3, 12.16], [0.0, 0.0, 13.99], [2.25, 1.3, 14.91], [0.0, 2.59, 15.83], [2.25, 1.3, 17.66], [-0.0, 2.59, 18.58], [2.25, 3.89, 19.5], [-0.01, 2.59, 21.34], [4.49, -0.0, 22.27], [2.23, 1.3, 23.21], [-1.08, 3.31, 36.42], [1.19, 2.0, 36.37], [3.39, 0.72, 36.37], [2.29, 1.35, 34.25], [0.06, 0.04, 34.26], [0.02, 2.66, 34.26], [-1.08, 3.3, 32.04], [1.17, 2.0, 32.04], [3.41, 0.72, 32.04], [2.26, 1.31, 29.83], [2.24, 3.87, 29.85], [-0.0, 2.56, 29.84], [-1.07, 3.31, 27.64], [1.22, 2.03, 27.59], [3.41, 0.77, 27.62], [2.25, 1.29, 25.32], [4.49, -0.02, 25.57], [-0.02, 2.59, 25.54]], "largest_force_eV_per_A": 0.025}, "run_times": ["structure search with the learned potential PET-MAD and D3 (33 atoms): 64 s on 16 vCPUs (AMD EPYC).", "r²SCAN+rVV10 potentials and edges of a bulk crystal in our DFT code (3 atoms): 5 s on 16 vCPUs (AMD EPYC).", "HSE06 band edges of a bulk crystal in our DFT code (3 atoms): 33 s on 16 vCPUs (AMD EPYC).", "r²SCAN+rVV10 relaxation of a slab in our DFT code, 2 runs (15 to 33 atoms): 76 to 1,161 s each on 16 vCPUs (Intel Xeon).", "r²SCAN+rVV10 single point of a slab in our DFT code, 2 runs (15 to 33 atoms): 35 to 407 s each on 16 vCPUs (Intel Xeon).", "r²SCAN+rVV10 relaxation of a slab in our DFT code (18 atoms): 104 s on 16 vCPUs (Intel Xeon).", "r²SCAN+rVV10 single point of a slab in our DFT code (18 atoms): 28 s on 16 vCPUs (Intel Xeon)."]}